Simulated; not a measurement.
{"material": "P4/nmm PrOBr(001) on Imma Zn₂SnO₄(010) [spinel (110)]", "family": "junctions of semiconductors and insulators", "design": {"substrate": "Zn2SnO4", "film": "PrOBr", "fit": 1}, "method": "One abrupt interface between two stoichiometric slabs in vacuum, at 0 K, with the film strained to the substrate. Indices are on the axes of each space group's standard setting. Each crystal was relaxed beforehand in r²SCAN+rVV10 in VASP. The learned potential PET-MAD ranked its faces and endings, and with D3 chose the arrangement, and but for magnetic metals and some other magnets set the film's thinning and inner displacements and each slab's far face, which DFT holds as they are. r²SCAN+rVV10 in our DFT code (PAW, 480 eV, dipole correction) relaxed up to 6 Å on each side of the interface, and the same atoms of each slab alone, for up to three pairs of endings. The values are those of the pair with the highest work of separation less the cost of its two cuts, which is the potential's less what the bare slabs gain in DFT. Band edges are those of the unstrained bulk crystals in HSE06, plus any spin–orbit shift from r²SCAN in VASP, lined up by the atoms' potentials in each slab's middle, and followed to the interface along any field there.", "check_against_measurements": {"summary": "The valence offsets were compared with published measurements on 103 pairs, whatever face was measured, and the conduction offsets on 40, many of them derived from measured gaps. They were 0.91 and 0.93 eV off (root mean square). Half of the valence offsets were within 0.38 eV, but 19 missed by over 1 eV, and the worst by 3.9 eV. Sorted afterwards, those with a face that is said to be made neutral by a partly filled plane, or with a warning of a field, did no better than predicting no change, and those with a gap of over 6 eV were about 1.2 eV off. The work and the dipole are unchecked. About a fifth of the library was added after this comparison: most of its magnets, ordered alloys and semimetals, every crystal of over 24 atoms, and those with Pr, Nd or a noble gas.", "properties": {"valence offset": {"bar": "missed, with a mean error in a change of 0.92 eV, against a bar of 0.35 and 1.76 for predicting no change", "least_change_taken_as_resolved": "0.95 eV"}, "conduction offset": {"bar": "missed, with a mean error in a change of 0.70 eV, against a bar of 0.35 and 1.42 for predicting no change", "least_change_taken_as_resolved": "0.95 eV"}}}, "known_limit": "Our DFT code often warns that a k-mesh, which is shifted off Γ, lacks the crystal's symmetry. For 107 bulk crystals with that warning, the HSE06 gaps were within 0.1 eV of VASP's. Its effect on the slabs is untested.", "warnings": ["The 4f electrons of Pr are held in the core, as for a trivalent atom, by pslibrary's PAW files with an added f projector that was set by agreement with VASP.", "Zn₂SnO₄ is a small ordered cell, which stands for a crystal whose mixed atoms are usually disordered. Its gap and band edges may differ from a random one's by a few tenths of an eV.", "In real PrOBr, 4f levels can lie inside this gap, which may then be narrower by over 1 eV, with a higher valence edge, and neither code has them.", "Nothing tests how far the two crystals would react in time, or whether this interface could be grown. Other faces, endings or oxygen contents can give very different values."], "substrate": {"formula": "Zn2SnO4", "space_group": "Imma", "lattice_lengths_A": [5.984, 6.236, 8.66], "face": "(010)", "cells_in_the_ending": 1, "outer_planes_before_relaxing": "Sn₂O₄, Zn₄O₄ at 1.7 Å", "on_the_relaxed_bare_face": "each element's outermost atom lies at a depth of 0.0 Å for O, 0.2 Å for Sn and 1.5 Å for Zn", "hse06_gap_eV": 2.82, "r2scan_rvv10_gap_without_spin_orbit_coupling_eV": 1.53, "spin_orbit_coupling_included": true, "bare_ionisation_energy_eV": 7.07, "bare_electron_affinity_eV": 4.26}, "film": {"formula": "PrOBr", "space_group": "P4/nmm", "lattice_lengths_A": [4.102, 4.102, 7.367], "face": "(001)", "cells_in_the_ending": 1, "outer_planes_before_relaxing": "Br, Pr at 1.5 Å, O₂ at 2.7 Å", "on_the_relaxed_bare_face": "each element's outermost atom lies at a depth of 0.0 Å for Br, 1.6 Å for Pr and 2.7 Å for O", "note": "The lattice lengths are the unstrained crystal's, and the bare levels the strained film's.", "hse06_gap_eV": 5.38, "r2scan_rvv10_gap_without_spin_orbit_coupling_eV": 4.8, "spin_orbit_coupling_included": true, "bare_ionisation_energy_eV": 7.74, "bare_electron_affinity_eV": 2.36}, "fit": "6 cells of PrOBr(001) on 2 of Zn₂SnO₄(010), with [110] along [100], in 103.6 Å² and 332 atoms; the film is strained by +3.1% and −0.5% in the plane and −1.8% along its normal", "values": {"valence_offset_eV": -1.49, "conduction_offset_eV": 1.07, "work_of_separation_J_per_m2": 0.34, "shortest_distance_across_A": 3.06, "interface_dipole_eV": -0.82, "alignment": "straddling (type I), with the lower conduction edge in Zn₂SnO₄ and the higher valence edge in Zn₂SnO₄"}, "standard_errors": {"work_of_separation_J_per_m2": 0.01, "valence_offset_eV": 0.26, "conduction_offset_eV": 0.26, "interface_dipole_eV": 0.22, "shortest_distance_across_A": 0.08}, "definitions": {"valence_offset_eV": "The film's valence edge less the substrate's.", "conduction_offset_eV": "The film's conduction edge less the substrate's.", "work_of_separation_J_per_m2": "The energy to part the interface into two relaxed slabs, with the film still strained.", "shortest_distance_across_A": "The shortest distance between an atom of the substrate and one of the film.", "interface_dipole_eV": "How far joining raises the film's levels against the substrate's, from where a common vacuum level puts them.", "standard_errors": "Rough allowances for tied endings, a field in a slab, charge in r²SCAN's bands or a semimetal's gap on the k-mesh. They aren't statistical, and leave out the method's own error."}, "search": ["the learned potential PET-MAD, with D3's dispersion, relaxed 32 placings of 2 pairs of endings, and has a work of separation of 0.35 J/m² for this one", "Zn₂SnO₄ ends, before relaxing and in one cell of its face, in Sn₂O₄, Zn₄O₄ at 1.7 Å", "PrOBr ends, before relaxing and in one cell of its face, in Br, Pr at 1.5 Å, O₂ at 2.7 Å", "Zn₂SnO₄'s indices are on its ordered cell's axes, and its (010) is the (110) face of its parent spinel", "the potential has no spin, and was given La in place of Pr"], "other_endings": ["in the same DFT with Zn₂SnO₄ ending in Zn₄O₄, Sn₂O₄ at 1.6 Å, which ranks 0.02 J/m² behind: valence offset −0.98 eV, conduction offset +1.58 eV, dipole −0.38 eV and work of separation 0.32 J/m², with a bare ionisation energy of 7.14 eV for Zn₂SnO₄ and Br–Zn nearest across (its joined cell's furthest atom, of Zn, moved 0.73 Å)", "another pair of endings ties with the first, in this ranking or in the potential's alone, so its values could have come first"], "bonding": "shortest distance across 3.06 Å (Br–Sn, the film's atom first); contacts within 1.17 times their covalent radii and 0.7 Å of both atoms' shortest: none", "structure": {"cell_A": [[5.984, 0.0, 0.0], [0.0, 17.319, 0.0], [0.0, 0.0, 60.48]], "symbols": "Zn Zn Zn Zn O O O O O O Sn Sn O O Zn Zn Zn Zn O O O O O O Sn Sn O O Zn Zn Zn Zn O O O O O O Sn Sn O O Zn Zn Zn Zn O O O O O O Sn Sn O O Zn Zn Zn Zn O O O O O O Sn Sn O O Zn Zn Zn Zn O O O O O O Sn Sn O O Zn Zn Zn Zn O O O O O O Sn Sn O O Zn Zn Zn Zn O O O O O O Sn Sn O O Zn Zn Zn Zn O O O O O O Sn Sn O O Zn Zn Zn Zn O O O O O O Sn Sn O O Zn Zn Zn Zn O O O O O O Sn Sn O O Zn Zn Zn Zn O O O O O O Sn Sn O O Zn Zn Zn Zn O O O O O O Sn Sn O O Zn Zn Zn Zn O O O O O O Sn Sn O O Zn Zn Zn Zn O O O O O O Sn Sn O O Zn Zn Zn Zn O O O O O O Sn Sn O O Br Pr O O Pr Br Br Pr O O Pr Br Br Pr O O Pr Br Br Pr O O Pr Br Br Pr O O Pr Br Br Pr O O Pr Br Br Pr O O Pr Br Br Pr O O Pr Br Br Pr O O Pr Br Br Pr O O Pr Br Br Pr O O Pr Br Br Pr O O Pr Br Br Pr O O Pr Br Br Pr O O Pr Br Br Pr O O Pr Br Br Pr O O Pr Br Br Pr O O Pr Br Br Pr O O Pr Br", "substrate_atoms": 224, "positions_from_the_learned_potential_A": [[1.5, 6.5, 7.5], [4.49, 6.49, 7.49], [0.0, 3.57, 7.69], [2.99, 0.75, 7.69], [1.45, 8.42, 7.26], [1.54, 4.57, 7.26], [4.53, 8.42, 7.26], [4.45, 4.57, 7.26], [2.99, 6.36, 8.81], [0.0, 6.63, 8.81], [2.99, 4.29, 8.65], [0.0, 0.03, 8.65], [2.99, 2.26, 8.83], [5.98, 2.07, 8.83], [4.49, 2.16, 10.35], [1.5, 2.16, 10.35], [2.99, 7.51, 10.38], [0.0, 5.48, 10.38], [4.38, 4.27, 10.3], [4.59, 0.06, 10.29], [1.6, 4.27, 10.29], [1.39, 0.06, 10.3], [5.98, 2.04, 11.77], [2.99, 2.29, 11.78], [0.0, 0.0, 11.85], [2.99, 4.33, 11.85], [0.0, 6.62, 11.96], [2.99, 6.37, 11.96], [1.5, 6.49, 13.41], [4.49, 6.49, 13.41], [0.0, 3.11, 13.41], [2.99, 1.22, 13.41], [1.4, 8.65, 13.41], [1.59, 4.34, 13.41], [4.59, 8.65, 13.41], [4.39, 4.34, 13.41], [2.99, 6.37, 14.87], [5.98, 6.62, 14.87], [2.99, 4.33, 14.97], [5.98, 0.0, 14.97], [2.99, 2.29, 15.08], [5.98, 2.04, 15.08], [4.49, 2.16, 16.53], [1.5, 2.16, 16.53], [2.99, 7.44, 16.53], [0.0, 5.55, 16.53], [4.39, 4.32, 16.53], [4.59, 0.01, 16.53], [1.59, 4.32, 16.53], [1.4, 0.01, 16.53], [0.0, 2.04, 17.98], [2.99, 2.29, 17.98], [0.0, 0.0, 18.09], [2.99, 4.33, 18.09], [5.98, 6.62, 18.2], [2.99, 6.37, 18.2], [1.5, 6.49, 19.65], [4.49, 6.49, 19.65], [5.98, 3.11, 19.65], [2.99, 1.22, 19.65], [1.4, 8.65, 19.65], [1.59, 4.34, 19.65], [4.59, 8.65, 19.65], [4.39, 4.34, 19.65], [2.99, 6.37, 21.1], [5.98, 6.62, 21.1], [2.99, 4.33, 21.21], [0.0, 0.0, 21.21], [2.99, 2.29, 21.31], [0.0, 2.04, 21.31], [4.49, 2.16, 22.77], [1.5, 2.16, 22.77], [2.99, 7.44, 22.77], [0.0, 5.55, 22.77], [4.39, 4.32, 22.77], [4.59, 0.01, 22.77], [1.59, 4.32, 22.77], [1.4, 0.01, 22.77], [0.0, 2.04, 24.22], [2.99, 2.29, 24.22], [0.0, 0.0, 24.33], [2.99, 4.33, 24.33], [0.0, 6.62, 24.43], [2.99, 6.37, 24.43], [1.5, 6.5, 25.88], [4.5, 6.49, 25.88], [0.0, 3.08, 25.91], [2.99, 1.25, 25.91], [1.4, 8.68, 25.87], [1.59, 4.31, 25.88], [4.58, 8.68, 25.88], [4.39, 4.31, 25.87], [3.0, 6.31, 27.3], [0.01, 6.68, 27.3], [2.99, 4.26, 27.42], [0.0, 0.07, 27.42], [2.99, 2.25, 27.63], [0.0, 2.08, 27.63], [4.5, 2.17, 29.16], [1.5, 2.16, 29.22], [3.03, 7.4, 28.93], [0.04, 5.59, 28.93], [4.46, 4.37, 28.93], [4.53, 17.29, 28.94], [1.59, 4.35, 28.98], [1.41, 17.3, 28.98], [5.95, 1.68, 30.56], [3.04, 2.65, 30.56], [5.91, 17.05, 30.44], [3.07, 4.61, 30.43], [5.91, 6.49, 30.66], [2.92, 6.5, 30.66], [1.5, 15.16, 7.5], [4.49, 15.15, 7.49], [0.0, 12.23, 7.69], [2.99, 9.41, 7.69], [1.45, 17.08, 7.26], [1.54, 13.23, 7.26], [4.53, 17.08, 7.26], [4.45, 13.23, 7.26], [2.99, 15.02, 8.81], [0.0, 15.29, 8.81], [2.99, 12.95, 8.65], [0.0, 8.69, 8.65], [2.99, 10.92, 8.83], [5.98, 10.72, 8.83], [4.49, 10.82, 10.35], [1.5, 10.82, 10.35], [2.99, 16.17, 10.38], [0.0, 14.14, 10.38], [4.38, 12.93, 10.3], [4.59, 8.72, 10.29], [1.6, 12.93, 10.29], [1.39, 8.72, 10.3], [5.98, 10.7, 11.77], [2.99, 10.95, 11.78], [0.0, 8.66, 11.85], [2.99, 12.99, 11.85], [0.0, 15.28, 11.96], [2.99, 15.03, 11.96], [1.5, 15.15, 13.41], [4.49, 15.15, 13.41], [0.0, 11.77, 13.41], [2.99, 9.88, 13.41], [1.4, 17.31, 13.41], [1.59, 13.0, 13.41], [4.59, 17.31, 13.41], [4.39, 13.0, 13.41], [2.99, 15.03, 14.87], [5.98, 15.28, 14.87], [2.99, 12.99, 14.97], [5.98, 8.66, 14.97], [2.99, 10.95, 15.08], [5.98, 10.7, 15.08], [4.49, 10.82, 16.53], [1.5, 10.82, 16.53], [2.99, 16.1, 16.53], [0.0, 14.21, 16.53], [4.39, 12.98, 16.53], [4.59, 8.67, 16.53], [1.59, 12.98, 16.53], [1.4, 8.67, 16.53], [0.0, 10.7, 17.98], [2.99, 10.95, 17.98], [0.0, 8.66, 18.09], [2.99, 12.99, 18.09], [5.98, 15.28, 18.2], [2.99, 15.03, 18.2], [1.5, 15.15, 19.65], [4.49, 15.15, 19.65], [5.98, 11.77, 19.65], [2.99, 9.88, 19.65], [1.4, 17.31, 19.65], [1.59, 13.0, 19.65], [4.59, 17.31, 19.65], [4.39, 13.0, 19.65], [2.99, 15.03, 21.1], [5.98, 15.28, 21.1], [2.99, 12.99, 21.21], [0.0, 8.66, 21.21], [2.99, 10.95, 21.31], [0.0, 10.7, 21.31], [4.49, 10.82, 22.77], [1.5, 10.82, 22.77], [2.99, 16.1, 22.77], [0.0, 14.21, 22.77], [4.39, 12.98, 22.77], [4.59, 8.67, 22.77], [1.59, 12.98, 22.77], [1.4, 8.67, 22.77], [0.0, 10.7, 24.22], [2.99, 10.95, 24.22], [0.0, 8.66, 24.33], [2.99, 12.99, 24.33], [0.0, 15.28, 24.43], [2.99, 15.03, 24.43], [1.49, 15.15, 25.89], [4.48, 15.16, 25.88], [5.98, 11.74, 25.91], [2.99, 9.91, 25.91], [1.4, 0.02, 25.88], [1.59, 12.97, 25.87], [4.58, 0.02, 25.87], [4.39, 12.97, 25.88], [2.98, 14.97, 27.3], [5.98, 15.34, 27.3], [3.0, 12.92, 27.42], [5.98, 8.73, 27.42], [2.99, 10.91, 27.63], [5.98, 10.74, 27.63], [4.49, 10.83, 29.22], [1.49, 10.83, 29.16], [2.96, 16.06, 28.93], [5.94, 14.25, 28.93], [4.4, 13.01, 28.98], [4.58, 8.64, 28.97], [1.53, 13.03, 28.93], [1.46, 8.63, 28.93], [0.03, 10.34, 30.56], [2.95, 11.31, 30.56], [0.08, 8.38, 30.43], [2.91, 13.27, 30.43], [0.08, 15.15, 30.66], [3.07, 15.16, 30.66], [1.49, 10.85, 53.22], [1.5, 7.97, 51.63], [5.98, 9.41, 50.44], [2.99, 9.41, 50.45], [1.49, 10.86, 49.25], [1.49, 7.97, 47.76], [1.49, 10.85, 45.79], [1.49, 7.97, 44.32], [5.98, 9.41, 43.16], [2.99, 9.41, 43.16], [1.49, 10.85, 42.0], [1.49, 7.97, 40.52], [1.49, 10.85, 38.56], [1.48, 7.97, 37.08], [5.98, 9.4, 35.9], [2.97, 9.4, 35.89], [1.49, 10.86, 34.68], [1.43, 8.08, 33.09], [1.49, 16.63, 53.22], [1.5, 13.75, 51.63], [5.98, 15.19, 50.44], [2.99, 15.19, 50.45], [1.49, 16.63, 49.25], [1.49, 13.74, 47.76], [1.49, 16.63, 45.79], [1.49, 13.74, 44.32], [5.98, 15.18, 43.16], [2.99, 15.19, 43.16], [1.49, 16.63, 42.0], [1.49, 13.74, 40.52], [1.49, 16.63, 38.56], [1.51, 13.74, 37.07], [0.02, 15.18, 35.84], [3.01, 15.19, 35.84], [1.51, 16.65, 34.7], [1.56, 13.62, 33.1], [4.49, 13.74, 53.22], [4.49, 10.86, 51.63], [2.99, 12.3, 50.44], [0.0, 12.3, 50.45], [4.49, 13.74, 49.25], [4.49, 10.85, 47.76], [4.49, 13.74, 45.79], [4.49, 10.86, 44.32], [2.99, 12.3, 43.16], [5.98, 12.3, 43.16], [4.48, 13.74, 42.0], [4.49, 10.85, 40.52], [4.49, 13.74, 38.56], [4.49, 10.86, 37.06], [3.0, 12.31, 35.89], [0.01, 12.31, 35.89], [4.51, 13.73, 34.7], [4.49, 10.85, 33.26], [1.49, 5.08, 53.22], [1.5, 2.2, 51.63], [5.98, 3.64, 50.44], [2.99, 3.64, 50.45], [1.49, 5.08, 49.25], [1.49, 2.19, 47.76], [1.49, 5.08, 45.79], [1.49, 2.2, 44.32], [5.98, 3.64, 43.16], [2.99, 3.64, 43.16], [1.49, 5.08, 42.0], [1.49, 2.19, 40.52], [1.49, 5.08, 38.56], [1.49, 2.2, 37.06], [5.97, 3.65, 35.89], [2.98, 3.65, 35.9], [1.47, 5.07, 34.7], [1.49, 2.19, 33.26], [4.49, 2.19, 53.22], [4.49, 16.63, 51.63], [2.99, 0.75, 50.44], [0.0, 0.75, 50.45], [4.49, 2.2, 49.25], [4.49, 16.63, 47.76], [4.49, 2.19, 45.79], [4.49, 16.63, 44.32], [2.99, 0.75, 43.16], [5.98, 0.75, 43.16], [4.48, 2.2, 42.0], [4.49, 16.63, 40.52], [4.49, 2.19, 38.56], [4.5, 16.63, 37.08], [3.01, 0.74, 35.89], [0.0, 0.74, 35.9], [4.49, 2.2, 34.68], [4.55, 16.74, 33.09], [4.49, 7.97, 53.22], [4.49, 5.09, 51.63], [2.99, 6.53, 50.44], [0.0, 6.53, 50.45], [4.49, 7.97, 49.25], [4.49, 5.08, 47.76], [4.49, 7.97, 45.79], [4.49, 5.08, 44.32], [2.99, 6.52, 43.16], [5.98, 6.53, 43.16], [4.48, 7.97, 42.0], [4.49, 5.08, 40.52], [4.49, 7.97, 38.56], [4.47, 5.08, 37.07], [2.97, 6.53, 35.84], [5.96, 6.52, 35.84], [4.47, 7.99, 34.7], [4.42, 4.96, 33.1]], "relaxed_positions_A": [[1.5, 6.5, 7.5], [4.49, 6.49, 7.49], [0.0, 3.57, 7.69], [2.99, 0.75, 7.69], [1.45, 8.42, 7.26], [1.54, 4.57, 7.26], [4.53, 8.42, 7.26], [4.45, 4.57, 7.26], [2.99, 6.36, 8.81], [0.0, 6.63, 8.81], [2.99, 4.29, 8.65], [0.0, 0.03, 8.65], [2.99, 2.26, 8.83], [5.98, 2.07, 8.83], [4.49, 2.16, 10.35], [1.5, 2.16, 10.35], [2.99, 7.51, 10.38], [0.0, 5.48, 10.38], [4.38, 4.27, 10.3], [4.59, 0.06, 10.29], [1.6, 4.27, 10.29], [1.39, 0.06, 10.3], [5.98, 2.04, 11.77], [2.99, 2.29, 11.78], [0.0, 0.0, 11.85], [2.99, 4.33, 11.85], [0.0, 6.62, 11.96], [2.99, 6.37, 11.96], [1.5, 6.49, 13.41], [4.49, 6.49, 13.41], [0.0, 3.11, 13.41], [2.99, 1.22, 13.41], [1.4, 8.65, 13.41], [1.59, 4.34, 13.41], [4.59, 8.65, 13.41], [4.39, 4.34, 13.41], [2.99, 6.37, 14.87], [5.98, 6.62, 14.87], [2.99, 4.33, 14.97], [5.98, 0.0, 14.97], [2.99, 2.29, 15.08], [5.98, 2.04, 15.08], [4.49, 2.16, 16.53], [1.5, 2.16, 16.53], [2.99, 7.44, 16.53], [0.0, 5.55, 16.53], [4.39, 4.32, 16.53], [4.59, 0.01, 16.53], [1.59, 4.32, 16.53], [1.4, 0.01, 16.53], [0.0, 2.04, 17.98], [2.99, 2.29, 17.98], [0.0, 0.0, 18.09], [2.99, 4.33, 18.09], [5.98, 6.62, 18.2], [2.99, 6.37, 18.2], [1.5, 6.49, 19.65], [4.49, 6.49, 19.65], [5.98, 3.11, 19.65], [2.99, 1.22, 19.65], [1.4, 8.65, 19.65], [1.59, 4.34, 19.65], [4.59, 8.65, 19.65], [4.39, 4.34, 19.65], [2.99, 6.37, 21.1], [5.98, 6.62, 21.1], [2.99, 4.33, 21.21], [0.0, 0.0, 21.21], [2.99, 2.29, 21.31], [0.0, 2.04, 21.31], [4.49, 2.16, 22.77], [1.5, 2.16, 22.77], [2.99, 7.44, 22.77], [0.0, 5.55, 22.77], [4.39, 4.32, 22.77], [4.59, 0.01, 22.77], [1.59, 4.32, 22.77], [1.4, 0.01, 22.77], [0.0, 2.04, 24.22], [2.99, 2.29, 24.22], [0.0, 0.0, 24.33], [2.99, 4.33, 24.33], [0.0, 6.62, 24.43], [2.99, 6.37, 24.43], [1.5, 6.5, 25.88], [4.49, 6.49, 25.88], [0.0, 3.08, 25.91], [2.99, 1.25, 25.91], [1.4, 8.69, 25.87], [1.59, 4.31, 25.88], [4.58, 8.68, 25.87], [4.39, 4.31, 25.87], [3.0, 6.31, 27.29], [0.01, 6.68, 27.29], [2.99, 4.26, 27.41], [0.0, 0.08, 27.41], [2.99, 2.24, 27.64], [0.0, 2.09, 27.64], [4.49, 2.17, 29.17], [1.5, 2.16, 29.22], [3.03, 7.41, 28.91], [0.04, 5.58, 28.91], [4.44, 4.37, 28.94], [4.54, 17.28, 28.94], [1.59, 4.35, 28.97], [1.4, 17.3, 28.97], [5.95, 1.67, 30.58], [3.03, 2.67, 30.58], [5.92, 17.03, 30.43], [3.06, 4.62, 30.43], [5.92, 6.48, 30.65], [2.93, 6.51, 30.65], [1.5, 15.16, 7.5], [4.49, 15.15, 7.49], [0.0, 12.23, 7.69], [2.99, 9.41, 7.69], [1.45, 17.08, 7.26], [1.54, 13.23, 7.26], [4.53, 17.08, 7.26], [4.45, 13.23, 7.26], [2.99, 15.02, 8.81], [0.0, 15.29, 8.81], [2.99, 12.95, 8.65], [0.0, 8.69, 8.65], [2.99, 10.92, 8.83], [5.98, 10.72, 8.83], [4.49, 10.82, 10.35], [1.5, 10.82, 10.35], [2.99, 16.17, 10.38], [0.0, 14.14, 10.38], [4.38, 12.93, 10.3], [4.59, 8.72, 10.29], [1.6, 12.93, 10.29], [1.39, 8.72, 10.3], [5.98, 10.7, 11.77], [2.99, 10.95, 11.78], [0.0, 8.66, 11.85], [2.99, 12.99, 11.85], [0.0, 15.28, 11.96], [2.99, 15.03, 11.96], [1.5, 15.15, 13.41], [4.49, 15.15, 13.41], [0.0, 11.77, 13.41], [2.99, 9.88, 13.41], [1.4, 17.31, 13.41], [1.59, 13.0, 13.41], [4.59, 17.31, 13.41], [4.39, 13.0, 13.41], [2.99, 15.03, 14.87], [5.98, 15.28, 14.87], [2.99, 12.99, 14.97], [5.98, 8.66, 14.97], [2.99, 10.95, 15.08], [5.98, 10.7, 15.08], [4.49, 10.82, 16.53], [1.5, 10.82, 16.53], [2.99, 16.1, 16.53], [0.0, 14.21, 16.53], [4.39, 12.98, 16.53], [4.59, 8.67, 16.53], [1.59, 12.98, 16.53], [1.4, 8.67, 16.53], [0.0, 10.7, 17.98], [2.99, 10.95, 17.98], [0.0, 8.66, 18.09], [2.99, 12.99, 18.09], [5.98, 15.28, 18.2], [2.99, 15.03, 18.2], [1.5, 15.15, 19.65], [4.49, 15.15, 19.65], [5.98, 11.77, 19.65], [2.99, 9.88, 19.65], [1.4, 17.31, 19.65], [1.59, 13.0, 19.65], [4.59, 17.31, 19.65], [4.39, 13.0, 19.65], [2.99, 15.03, 21.1], [5.98, 15.28, 21.1], [2.99, 12.99, 21.21], [0.0, 8.66, 21.21], [2.99, 10.95, 21.31], [0.0, 10.7, 21.31], [4.49, 10.82, 22.77], [1.5, 10.82, 22.77], [2.99, 16.1, 22.77], [0.0, 14.21, 22.77], [4.39, 12.98, 22.77], [4.59, 8.67, 22.77], [1.59, 12.98, 22.77], [1.4, 8.67, 22.77], [0.0, 10.7, 24.22], [2.99, 10.95, 24.22], [0.0, 8.66, 24.33], [2.99, 12.99, 24.33], [0.0, 15.28, 24.43], [2.99, 15.03, 24.43], [1.49, 15.15, 25.88], [4.48, 15.16, 25.88], [5.98, 11.74, 25.91], [2.99, 9.91, 25.91], [1.4, 0.02, 25.87], [1.59, 12.96, 25.87], [4.58, 0.03, 25.87], [4.39, 12.97, 25.87], [2.99, 14.97, 27.29], [5.98, 15.34, 27.29], [2.99, 12.92, 27.41], [5.98, 8.73, 27.41], [2.99, 10.91, 27.64], [5.98, 10.75, 27.64], [4.49, 10.82, 29.22], [1.49, 10.83, 29.17], [2.96, 16.07, 28.91], [5.95, 14.24, 28.91], [4.39, 13.01, 28.97], [4.58, 8.64, 28.97], [1.54, 13.03, 28.94], [1.45, 8.62, 28.94], [0.03, 10.33, 30.58], [2.95, 11.33, 30.58], [0.07, 8.37, 30.43], [2.93, 13.28, 30.43], [0.06, 15.14, 30.65], [3.06, 15.17, 30.65], [1.5, 10.85, 53.21], [1.5, 7.97, 51.62], [5.99, 9.41, 50.43], [2.99, 9.41, 50.43], [1.5, 10.85, 49.24], [1.5, 7.97, 47.75], [1.49, 10.85, 45.78], [1.49, 7.97, 44.31], [5.98, 9.41, 43.15], [2.99, 9.41, 43.15], [1.49, 10.85, 41.99], [1.5, 7.97, 40.51], [1.49, 10.85, 38.55], [1.49, 7.96, 37.08], [5.98, 9.4, 35.93], [2.98, 9.4, 35.92], [1.49, 10.85, 34.75], [1.42, 8.08, 33.15], [1.5, 16.62, 53.21], [1.5, 13.74, 51.62], [5.99, 15.18, 50.43], [2.99, 15.18, 50.43], [1.5, 16.63, 49.24], [1.5, 13.74, 47.75], [1.49, 16.62, 45.78], [1.49, 13.74, 44.31], [5.98, 15.18, 43.15], [2.99, 15.18, 43.15], [1.49, 16.63, 41.99], [1.5, 13.74, 40.51], [1.49, 16.62, 38.55], [1.5, 13.74, 37.08], [0.01, 15.18, 35.87], [3.0, 15.18, 35.87], [1.5, 16.65, 34.76], [1.57, 13.62, 33.16], [4.49, 13.74, 53.21], [4.49, 10.86, 51.62], [2.99, 12.3, 50.43], [0.0, 12.3, 50.43], [4.49, 13.74, 49.24], [4.49, 10.85, 47.75], [4.49, 13.74, 45.78], [4.49, 10.85, 44.31], [2.99, 12.3, 43.15], [5.98, 12.3, 43.15], [4.49, 13.74, 41.99], [4.49, 10.85, 40.51], [4.49, 13.74, 38.55], [4.49, 10.85, 37.07], [2.99, 12.3, 35.93], [0.01, 12.31, 35.92], [4.49, 13.71, 34.76], [4.49, 10.85, 33.3], [1.5, 5.08, 53.21], [1.5, 2.2, 51.62], [5.99, 3.64, 50.43], [2.99, 3.64, 50.43], [1.5, 5.08, 49.24], [1.5, 2.19, 47.75], [1.49, 5.08, 45.78], [1.49, 2.19, 44.31], [5.98, 3.64, 43.15], [2.99, 3.64, 43.15], [1.49, 5.08, 41.99], [1.5, 2.19, 40.51], [1.49, 5.08, 38.55], [1.49, 2.19, 37.07], [5.97, 3.65, 35.92], [2.99, 3.64, 35.93], [1.49, 5.05, 34.76], [1.49, 2.19, 33.3], [4.49, 2.19, 53.21], [4.49, 16.63, 51.62], [2.99, 0.75, 50.43], [0.0, 0.75, 50.43], [4.49, 2.2, 49.24], [4.49, 16.62, 47.75], [4.49, 2.19, 45.78], [4.49, 16.63, 44.31], [2.99, 0.75, 43.15], [5.98, 0.75, 43.15], [4.49, 2.19, 41.99], [4.49, 16.62, 40.51], [4.49, 2.19, 38.55], [4.5, 16.62, 37.08], [3.0, 0.74, 35.92], [0.0, 0.74, 35.93], [4.49, 2.19, 34.75], [4.56, 16.74, 33.15], [4.49, 7.96, 53.21], [4.49, 5.08, 51.62], [2.99, 6.52, 50.43], [0.0, 6.52, 50.43], [4.49, 7.97, 49.24], [4.49, 5.08, 47.75], [4.49, 7.96, 45.78], [4.49, 5.08, 44.31], [2.99, 6.52, 43.15], [5.98, 6.52, 43.15], [4.49, 7.97, 41.99], [4.49, 5.08, 40.51], [4.49, 7.96, 38.55], [4.48, 5.09, 37.08], [2.98, 6.52, 35.87], [5.97, 6.52, 35.87], [4.48, 7.99, 34.76], [4.41, 4.96, 33.16]], "largest_force_eV_per_A": 0.067}, "run_times": ["structure search with the learned potential PET-MAD and D3 (332 atoms): 750 s on 16 vCPUs (Intel Xeon).", "r²SCAN+rVV10 potentials and edges of a bulk crystal in our DFT code, 2 runs (6 to 14 atoms): 10 to 11 s each on 16 vCPUs (AMD EPYC).", "HSE06 band edges of a bulk crystal in our DFT code (14 atoms): 15 s on 16 vCPUs (AMD EPYC).", "HSE06 band edges of a bulk crystal in our DFT code (6 atoms): 23 s on 16 vCPUs (AMD EPYC).", "r²SCAN+rVV10 relaxation of a slab in our DFT code, 2 runs (332 atoms): 1,077 to 1,265 s each on 60 vCPUs (Intel Xeon).", "r²SCAN+rVV10 single point of a slab in our DFT code, 2 runs (332 atoms): 353 to 400 s each on 60 vCPUs (AMD EPYC, Intel Xeon).", "r²SCAN+rVV10 relaxation of a slab in our DFT code, 3 runs (108 to 224 atoms): 190 to 565 s each on 16 vCPUs (AMD EPYC).", "r²SCAN+rVV10 single point of a slab in our DFT code, 3 runs (108 to 224 atoms): 65 to 364 s each on 16 vCPUs (AMD EPYC, Intel Xeon)."]}